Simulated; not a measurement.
{"material": "P4₂/nmc HfO₂(100) on I4/mcm BaTe₂(112)", "family": "junctions of semiconductors and insulators", "design": {"substrate": "BaTe2", "film": "HfO2 P4_2/nmc", "fit": 1}, "method": "One abrupt interface between two stoichiometric slabs in vacuum, at 0 K, with the film strained to the substrate. Indices are on the axes of each space group's standard setting. Each crystal was relaxed beforehand in r²SCAN+rVV10 in VASP. The learned potential PET-MAD ranked its faces and endings, and with D3 chose the arrangement, and but for magnetic metals and some other magnets set the film's thinning and inner displacements and each slab's far face, which DFT holds as they are. r²SCAN+rVV10 in our DFT code (PAW, 480 eV, dipole correction) relaxed up to 6 Å on each side of the interface, and the same atoms of each slab alone, for up to three pairs of endings. The values are those of the pair with the highest work of separation less the cost of its two cuts, which is the potential's less what the bare slabs gain in DFT. Band edges are those of the unstrained bulk crystals in HSE06, plus any spin–orbit shift from r²SCAN in VASP, lined up by the atoms' potentials in each slab's middle, and followed to the interface along any field there.", "check_against_measurements": {"summary": "The valence offsets were compared with published measurements on 103 pairs, whatever face was measured, and the conduction offsets on 40, many of them derived from measured gaps. They were 0.91 and 0.93 eV off (root mean square). Half of the valence offsets were within 0.38 eV, but 19 missed by over 1 eV, and the worst by 3.9 eV. Sorted afterwards, those with a face that is said to be made neutral by a partly filled plane, or with a warning of a field, did no better than predicting no change, and those with a gap of over 6 eV were about 1.2 eV off. The work and the dipole are unchecked. About a fifth of the library was added after this comparison: most of its magnets, ordered alloys and semimetals, every crystal of over 24 atoms, and those with Pr, Nd or a noble gas.", "properties": {"valence offset": {"bar": "missed, with a mean error in a change of 0.92 eV, against a bar of 0.35 and 1.76 for predicting no change", "least_change_taken_as_resolved": "0.95 eV"}, "conduction offset": {"bar": "missed, with a mean error in a change of 0.70 eV, against a bar of 0.35 and 1.42 for predicting no change", "least_change_taken_as_resolved": "0.95 eV"}}}, "warnings": ["Nothing tests how far the two crystals would react in time, or whether this interface could be grown. Other faces, endings or oxygen contents can give very different values."], "substrate": {"formula": "BaTe2", "space_group": "I4/mcm", "lattice_lengths_A": [7.206, 7.206, 8.941], "face": "(112)", "cells_in_the_ending": 1, "outer_planes_before_relaxing": "Te, Ba₂Te₂ at 0.9 Å, Te at 1.8 Å", "on_the_relaxed_bare_face": "each element's outermost atom lies at a depth of 0.0 Å for Te and 1.0 Å for Ba", "hse06_gap_eV": 1.08, "r2scan_rvv10_gap_without_spin_orbit_coupling_eV": 0.75, "spin_orbit_coupling_included": true, "bare_ionisation_energy_eV": 4.09, "bare_electron_affinity_eV": 3.01}, "film": {"formula": "HfO2", "space_group": "P4_2/nmc", "lattice_lengths_A": [3.564, 3.564, 5.152], "face": "(100)", "cells_in_the_ending": 1, "outer_planes_before_relaxing": "HfO₂, HfO₂ at 1.8 Å", "on_the_relaxed_bare_face": "each element's outermost atom lies at a depth of 0.0 Å for O and 0.4 Å for Hf", "note": "The lattice lengths are the unstrained crystal's, and the bare levels the strained film's.", "hse06_gap_eV": 6.3, "r2scan_rvv10_gap_without_spin_orbit_coupling_eV": 5.16, "spin_orbit_coupling_included": true, "bare_ionisation_energy_eV": 7.49, "bare_electron_affinity_eV": 1.19}, "fit": "4 cells of HfO₂(100) on 1 of BaTe₂(112), with [010] along [11-1], in 69.1 Å² and 174 atoms; the film is strained by −1.1% and −4.9% in the plane and +3.5% along its normal", "values": {"valence_offset_eV": -3.98, "conduction_offset_eV": 1.25, "work_of_separation_J_per_m2": 0.82, "shortest_distance_across_A": 2.67, "interface_dipole_eV": -0.58, "alignment": "straddling (type I), with the lower conduction edge in BaTe₂ and the higher valence edge in BaTe₂"}, "standard_errors": {}, "definitions": {"valence_offset_eV": "The film's valence edge less the substrate's.", "conduction_offset_eV": "The film's conduction edge less the substrate's.", "work_of_separation_J_per_m2": "The energy to part the interface into two relaxed slabs, with the film still strained.", "shortest_distance_across_A": "The shortest distance between an atom of the substrate and one of the film.", "interface_dipole_eV": "How far joining raises the film's levels against the substrate's, from where a common vacuum level puts them."}, "search": ["the learned potential PET-MAD, with D3's dispersion, relaxed 32 placings, and has a work of separation of 0.85 J/m² for this one", "BaTe₂ ends, before relaxing and in one cell of its face, in Te, Ba₂Te₂ at 0.9 Å, Te at 1.8 Å", "HfO₂ ends, before relaxing and in one cell of its face, in HfO₂, HfO₂ at 1.8 Å"], "other_endings": [], "bonding": "shortest distance across 2.67 Å (O–Ba, the film's atom first); contacts within 1.17 times their covalent radii and 0.7 Å of both atoms' shortest: O–Ba 5.8 per nm² at 2.67–2.91 Å, Hf–Te 4.3 per nm² at 2.97–3.56 Å", "structure": {"cell_A": [[6.779, 0.0, 0.0], [0.0, 10.191, 0.0], [0.0, 0.0, 56.0]], "symbols": "Te Ba Ba Te Te Te Te Ba Ba Te Te Te Te Ba Ba Te Te Te Te Ba Ba Te Te Te Te Ba Ba Te Te Te Te Ba Ba Te Te Te Te Ba Ba Te Te Te Hf O O Hf O O Hf O O Hf O O Hf O O Hf O O Hf O O Hf O O Hf O O Hf O O Hf O O Hf O O Hf O O Hf O O Hf O O Hf O O Hf O O Hf O O Hf O O Hf O O Hf O O Hf O O Hf O O Hf O O Hf O O Hf O O Hf O O Hf O O Hf O O Hf O O Hf O O Hf O O Hf O O Hf O O Hf O O Hf O O Hf O O Hf O O Hf O O Hf O O Hf O O Hf O O Hf O O Hf O O", "substrate_atoms": 42, "positions_from_the_learned_potential_A": [[5.68, 7.64, 6.68], [1.09, 10.14, 7.75], [1.09, 5.15, 7.75], [4.52, 1.15, 7.6], [4.52, 3.95, 7.61], [3.59, 7.65, 8.51], [1.75, 2.55, 10.06], [4.12, 5.08, 11.0], [4.13, 0.02, 11.0], [0.75, 6.25, 11.02], [0.75, 9.03, 11.02], [6.46, 2.55, 11.93], [4.73, 7.64, 13.45], [0.29, 0.0, 14.37], [0.29, 5.1, 14.37], [3.68, 1.15, 14.37], [3.68, 3.94, 14.37], [2.63, 7.64, 15.29], [0.9, 2.55, 16.81], [3.24, 5.1, 17.73], [3.24, 0.0, 17.73], [6.63, 6.25, 17.73], [6.63, 9.04, 17.73], [5.58, 2.55, 18.65], [3.85, 7.64, 20.17], [6.19, 0.0, 21.09], [6.19, 5.1, 21.09], [2.8, 1.15, 21.09], [2.8, 3.94, 21.09], [1.75, 7.64, 22.01], [0.02, 2.55, 23.53], [2.44, 5.13, 24.41], [2.39, 10.16, 24.51], [5.8, 6.22, 24.36], [5.75, 9.01, 24.42], [4.74, 2.44, 25.41], [3.33, 7.68, 27.18], [5.53, 0.01, 28.08], [5.07, 4.82, 28.14], [2.07, 1.35, 27.75], [1.54, 4.08, 27.5], [0.66, 7.41, 27.77], [0.55, 7.56, 48.94], [2.24, 8.74, 49.32], [2.24, 6.27, 49.23], [2.24, 10.06, 47.63], [0.55, 8.89, 47.39], [0.55, 6.33, 47.3], [0.55, 6.97, 45.31], [2.24, 8.03, 45.36], [2.24, 5.44, 45.49], [2.24, 9.5, 43.59], [0.55, 8.41, 43.59], [0.55, 5.91, 43.59], [0.55, 6.89, 41.74], [2.24, 7.98, 41.74], [2.24, 5.38, 41.74], [2.24, 9.5, 39.9], [0.55, 8.41, 39.9], [0.55, 5.91, 39.9], [0.55, 6.89, 38.05], [2.24, 7.98, 38.06], [2.24, 5.38, 38.05], [2.24, 9.5, 36.21], [0.55, 8.41, 36.21], [0.55, 5.91, 36.21], [0.54, 6.97, 34.47], [2.24, 8.05, 34.36], [2.24, 5.46, 34.31], [2.23, 9.94, 32.32], [0.51, 8.81, 32.38], [0.53, 6.29, 32.46], [0.57, 7.49, 30.75], [2.25, 8.68, 30.55], [2.27, 6.17, 30.6], [0.55, 2.47, 48.94], [2.24, 3.64, 49.32], [2.24, 1.18, 49.23], [2.24, 4.97, 47.63], [0.55, 3.79, 47.39], [0.55, 1.24, 47.3], [0.55, 1.88, 45.31], [2.24, 2.93, 45.36], [2.24, 0.35, 45.49], [2.24, 4.4, 43.59], [0.55, 3.31, 43.59], [0.55, 0.81, 43.59], [0.55, 1.8, 41.74], [2.24, 2.89, 41.74], [2.24, 0.29, 41.74], [2.24, 4.4, 39.9], [0.55, 3.31, 39.9], [0.55, 0.81, 39.9], [0.55, 1.8, 38.05], [2.24, 2.89, 38.06], [2.24, 0.29, 38.05], [2.24, 4.4, 36.21], [0.55, 3.31, 36.21], [0.55, 0.81, 36.21], [0.54, 1.88, 34.49], [2.24, 2.95, 34.39], [2.23, 0.37, 34.33], [2.25, 4.91, 32.22], [0.52, 3.74, 32.34], [0.47, 1.21, 32.5], [0.6, 2.38, 30.82], [2.3, 3.55, 30.56], [2.25, 1.07, 30.8], [3.94, 7.56, 48.94], [5.63, 8.74, 49.32], [5.63, 6.27, 49.23], [5.63, 10.06, 47.63], [3.94, 8.89, 47.39], [3.94, 6.33, 47.3], [3.94, 6.97, 45.31], [5.63, 8.03, 45.36], [5.63, 5.44, 45.49], [5.63, 9.5, 43.59], [3.94, 8.41, 43.59], [3.94, 5.91, 43.59], [3.94, 6.89, 41.74], [5.63, 7.98, 41.74], [5.63, 5.38, 41.74], [5.63, 9.5, 39.9], [3.94, 8.41, 39.9], [3.94, 5.91, 39.9], [3.94, 6.89, 38.05], [5.63, 7.98, 38.06], [5.63, 5.38, 38.05], [5.63, 9.5, 36.21], [3.94, 8.41, 36.21], [3.94, 5.91, 36.21], [3.94, 6.98, 34.48], [5.63, 8.02, 34.42], [5.64, 5.44, 34.29], [5.64, 10.0, 32.21], [3.97, 8.82, 32.42], [3.96, 6.29, 32.49], [3.9, 7.51, 30.83], [5.6, 8.69, 30.42], [5.58, 6.16, 30.5], [3.94, 2.47, 48.94], [5.63, 3.64, 49.32], [5.63, 1.18, 49.23], [5.63, 4.97, 47.63], [3.94, 3.79, 47.39], [3.94, 1.24, 47.3], [3.94, 1.88, 45.31], [5.63, 2.93, 45.36], [5.63, 0.35, 45.49], [5.63, 4.4, 43.59], [3.94, 3.31, 43.59], [3.94, 0.81, 43.59], [3.94, 1.8, 41.74], [5.63, 2.89, 41.74], [5.63, 0.29, 41.74], [5.63, 4.4, 39.9], [3.94, 3.31, 39.9], [3.94, 0.81, 39.9], [3.94, 1.8, 38.05], [5.63, 2.89, 38.06], [5.63, 0.29, 38.05], [5.63, 4.4, 36.21], [3.94, 3.31, 36.21], [3.94, 0.81, 36.21], [3.94, 1.89, 34.51], [5.64, 2.94, 34.44], [5.65, 0.33, 34.33], [5.63, 4.93, 32.19], [3.97, 3.74, 32.45], [4.01, 1.17, 32.56], [3.91, 2.36, 30.93], [5.58, 3.55, 30.4], [5.62, 1.08, 30.5]], "relaxed_positions_A": [[5.68, 7.64, 6.68], [1.09, 10.14, 7.75], [1.09, 5.15, 7.75], [4.52, 1.15, 7.6], [4.52, 3.95, 7.61], [3.59, 7.65, 8.51], [1.75, 2.55, 10.06], [4.12, 5.08, 11.0], [4.13, 0.02, 11.0], [0.75, 6.25, 11.02], [0.75, 9.03, 11.02], [6.46, 2.55, 11.93], [4.73, 7.64, 13.45], [0.29, 0.0, 14.37], [0.29, 5.1, 14.37], [3.68, 1.15, 14.37], [3.68, 3.94, 14.37], [2.63, 7.64, 15.29], [0.9, 2.55, 16.81], [3.24, 5.1, 17.73], [3.24, 0.0, 17.73], [6.63, 6.25, 17.73], [6.63, 9.04, 17.73], [5.58, 2.55, 18.65], [3.85, 7.64, 20.17], [6.19, 0.0, 21.09], [6.19, 5.1, 21.09], [2.8, 1.15, 21.09], [2.8, 3.94, 21.09], [1.75, 7.64, 22.01], [0.02, 2.55, 23.53], [2.43, 5.12, 24.38], [2.36, 10.16, 24.48], [5.78, 6.21, 24.39], [5.72, 9.02, 24.44], [4.71, 2.45, 25.38], [3.34, 7.71, 27.29], [5.53, 0.09, 28.0], [5.11, 4.83, 28.07], [2.06, 1.42, 27.78], [1.58, 4.15, 27.52], [0.65, 7.48, 27.79], [0.54, 7.59, 48.92], [2.23, 8.76, 49.31], [2.23, 6.3, 49.21], [2.23, 10.09, 47.62], [0.54, 8.91, 47.38], [0.54, 6.36, 47.29], [0.53, 7.0, 45.3], [2.23, 8.05, 45.35], [2.23, 5.47, 45.48], [2.23, 9.52, 43.58], [0.53, 8.43, 43.58], [0.53, 5.93, 43.58], [0.53, 6.92, 41.73], [2.23, 8.01, 41.73], [2.23, 5.41, 41.73], [2.23, 9.52, 39.89], [0.53, 8.43, 39.89], [0.53, 5.93, 39.89], [0.53, 6.92, 38.04], [2.23, 8.01, 38.04], [2.23, 5.41, 38.04], [2.23, 9.52, 36.2], [0.53, 8.43, 36.2], [0.53, 5.93, 36.2], [0.53, 6.98, 34.44], [2.23, 8.06, 34.36], [2.22, 5.46, 34.3], [2.22, 9.92, 32.32], [0.49, 8.8, 32.41], [0.51, 6.27, 32.45], [0.55, 7.49, 30.75], [2.23, 8.68, 30.57], [2.25, 6.17, 30.6], [0.54, 2.49, 48.92], [2.23, 3.66, 49.31], [2.23, 1.2, 49.21], [2.23, 4.99, 47.62], [0.54, 3.81, 47.38], [0.54, 1.26, 47.29], [0.53, 1.9, 45.3], [2.23, 2.96, 45.35], [2.23, 0.37, 45.48], [2.23, 4.42, 43.58], [0.53, 3.33, 43.58], [0.53, 0.84, 43.58], [0.53, 1.82, 41.73], [2.23, 2.91, 41.73], [2.23, 0.31, 41.73], [2.23, 4.42, 39.89], [0.53, 3.33, 39.89], [0.53, 0.84, 39.89], [0.53, 1.82, 38.04], [2.23, 2.91, 38.04], [2.23, 0.31, 38.04], [2.23, 4.42, 36.2], [0.53, 3.33, 36.2], [0.53, 0.84, 36.2], [0.52, 1.89, 34.47], [2.22, 2.95, 34.38], [2.22, 0.37, 34.33], [2.23, 4.9, 32.21], [0.5, 3.73, 32.36], [0.45, 1.19, 32.49], [0.58, 2.38, 30.81], [2.28, 3.55, 30.58], [2.24, 1.07, 30.82], [3.93, 7.59, 48.92], [5.62, 8.76, 49.31], [5.62, 6.3, 49.21], [5.62, 10.09, 47.62], [3.93, 8.91, 47.38], [3.92, 6.36, 47.29], [3.92, 7.0, 45.3], [5.62, 8.05, 45.35], [5.62, 5.47, 45.48], [5.62, 9.52, 43.58], [3.92, 8.43, 43.58], [3.92, 5.93, 43.58], [3.92, 6.92, 41.73], [5.62, 8.01, 41.73], [5.62, 5.41, 41.73], [5.62, 9.52, 39.89], [3.92, 8.43, 39.89], [3.92, 5.93, 39.89], [3.92, 6.92, 38.04], [5.62, 8.01, 38.04], [5.62, 5.41, 38.04], [5.62, 9.52, 36.2], [3.92, 8.43, 36.2], [3.92, 5.93, 36.2], [3.93, 6.99, 34.45], [5.62, 8.03, 34.43], [5.62, 5.45, 34.29], [5.63, 9.99, 32.19], [3.96, 8.8, 32.43], [3.94, 6.28, 32.47], [3.89, 7.51, 30.81], [5.59, 8.69, 30.44], [5.57, 6.16, 30.49], [3.93, 2.49, 48.92], [5.62, 3.66, 49.31], [5.62, 1.2, 49.21], [5.62, 4.99, 47.62], [3.93, 3.81, 47.38], [3.92, 1.26, 47.29], [3.92, 1.9, 45.3], [5.62, 2.96, 45.35], [5.62, 0.37, 45.48], [5.62, 4.42, 43.58], [3.92, 3.33, 43.58], [3.92, 0.84, 43.58], [3.92, 1.82, 41.73], [5.62, 2.91, 41.73], [5.62, 0.31, 41.73], [5.62, 4.42, 39.89], [3.92, 3.33, 39.89], [3.92, 0.84, 39.89], [3.92, 1.82, 38.04], [5.62, 2.91, 38.04], [5.62, 0.31, 38.04], [5.62, 4.42, 36.2], [3.92, 3.33, 36.2], [3.92, 0.84, 36.2], [3.93, 1.91, 34.48], [5.62, 2.95, 34.44], [5.63, 0.34, 34.33], [5.61, 4.92, 32.16], [3.96, 3.72, 32.45], [4.01, 1.16, 32.54], [3.9, 2.36, 30.92], [5.57, 3.55, 30.4], [5.61, 1.08, 30.49]], "largest_force_eV_per_A": 0.057}, "notes_on_the_results": {"warnings": ["In the slab of HfO₂, the elements' potentials have shifted from the bulk's by amounts that differ by 0.30 eV, and their mean places its edges."]}, "run_times": ["structure search with the learned potential PET-MAD and D3 (174 atoms): 503 s on 16 vCPUs (AMD EPYC).", "r²SCAN+rVV10 potentials and edges of a bulk crystal in our DFT code, 2 runs (6 atoms): 4 to 13 s each on 16 vCPUs (AMD EPYC, Intel Xeon).", "HSE06 band edges of a bulk crystal in our DFT code, 2 runs (6 atoms): 7 to 25 s each on 16 vCPUs (AMD EPYC).", "r²SCAN+rVV10 relaxation of a slab in our DFT code, 3 runs (42 to 174 atoms): 72 to 1,338 s each on 16 vCPUs (AMD EPYC, Intel Xeon).", "r²SCAN+rVV10 single point of a slab in our DFT code, 3 runs (42 to 174 atoms): 31 to 384 s each on 16 vCPUs (AMD EPYC)."]}